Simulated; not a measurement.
{"solid": "Co5B16", "about": "A crystal that was tested as a rival to conductors in their atomic layer deposition. It may be unstable, or no solid at these temperatures. It was relaxed from a database's structure, with no shaking. No other forms were searched, so this needn't be the lowest or the usual one.", "method": "Plane-wave PAW DFT, with no Hubbard U or spin–orbit coupling. rev-vdW-DF2 made the structures, and the other functionals are single points on those. Each energy had a search for lower electronic states, and is extrapolated to no smearing. optB88-vdW is close kin to rev-vdW-DF2, so their agreement shows little, and RPBE has no dispersion, which leaves layered and molecular crystals strained or unbound. Every functional's thermal terms come from rev-vdW-DF2's harmonic phonons (by phonopy), at a fixed volume, with no electronic, magnetic or configurational entropy. Melting, sublimation and other changes of phase are ignored.", "lab_check": "This sort of solid hasn't been checked against measurements here.", "formation_in_eV_an_atom": {"from": "solid Co and α-boron", "static_energy": {"rev-vdW-DF2": -0.165, "r²SCAN+rVV10": -0.12, "optB88-vdW": -0.135, "RPBE": -0.143}, "agreement_on_that": "The methods agree on the sign, and range over 0.05 eV an atom, or 32% of their mean.", "enthalpy_at_298_K": {"rev-vdW-DF2": -0.173, "r²SCAN+rVV10": -0.128, "optB88-vdW": -0.143, "RPBE": -0.151}, "free_energy_at_200_°C": {"rev-vdW-DF2": -0.175, "r²SCAN+rVV10": -0.131, "optB88-vdW": -0.145, "RPBE": -0.153}, "free_energy_at_300_°C": {"rev-vdW-DF2": -0.176, "r²SCAN+rVV10": -0.132, "optB88-vdW": -0.146, "RPBE": -0.154}, "free_energy_at_400_°C": {"rev-vdW-DF2": -0.177, "r²SCAN+rVV10": -0.133, "optB88-vdW": -0.148, "RPBE": -0.156}}, "in_rev-vdW-DF2": {"space_group": "Pmma (51)", "volume_in_Å³_an_atom": 7.2, "shortest_distances_in_Å": {"B–B": 1.647, "B–Co": 1.971, "Co–Co": 2.525}, "structure": {"cell": {"a_Å": 19.017, "b_Å": 2.922, "c_Å": 5.443, "alpha": 90.0, "beta": 90.0, "gamma": 90.0}, "fractional_positions": "Co 0.3464 0.0000 0.5739; Co 0.6536 0.0000 0.4261; Co 0.1536 0.0000 0.5739; Co 0.8464 0.0000 0.4261; Co 0.3164 0.5000 0.9534; Co 0.6836 0.5000 0.0466; Co 0.1836 0.5000 0.9534; Co 0.8164 0.5000 0.0466; Co 0.5000 0.0000 0.0000; Co 0.0000 0.0000 0.0000; B 0.2500 0.0000 0.7864; B 0.7500 0.0000 0.2136; B 0.3384 0.0000 0.2129; B 0.6616 0.0000 0.7871; B 0.1616 0.0000 0.2129; B 0.8384 0.0000 0.7871; B 0.4290 0.5000 0.5074; B 0.5710 0.5000 0.4926; B 0.0710 0.5000 0.5074; B 0.9290 0.5000 0.4926; B 0.2500 0.5000 0.6115; B 0.7500 0.5000 0.3885; B 0.4316 0.0000 0.3068; B 0.5684 0.0000 0.6932; B 0.0684 0.0000 0.3068; B 0.9316 0.0000 0.6932; B 0.3951 0.0000 0.9843; B 0.6049 0.0000 0.0157; B 0.1049 0.0000 0.9843; B 0.8951 0.0000 0.0157; B 0.2972 0.5000 0.3337; B 0.7028 0.5000 0.6663; B 0.2028 0.5000 0.3337; B 0.7972 0.5000 0.6663; B 0.4908 0.5000 0.2923; B 0.5092 0.5000 0.7077; B 0.0092 0.5000 0.2923; B 0.9908 0.5000 0.7077; B 0.4231 0.5000 0.8228; B 0.5769 0.5000 0.1772; B 0.0769 0.5000 0.8228; B 0.9231 0.5000 0.1772"}, "phonons": {"atoms_in_the_supercell": 252, "highest_in_cm⁻¹_with_no_LO–TO_splitting": 1066, "zero_point_energy_in_eV_an_atom": 0.099, "entropy_at_298_K_in_J/K_a_mole_of_formula_units": 233.2}}, "run_times": ["rev-vdW-DF2 relaxation of a crystal (42 atoms): 28 s on 16 vCPUs (AMD EPYC).", "rev-vdW-DF2 single point, with a search for lower electronic states (42 atoms): 62 s on 16 vCPUs (AMD EPYC).", "r²SCAN+rVV10 single point, with a search for lower electronic states (42 atoms): 89 s on 16 vCPUs (AMD EPYC).", "optB88-vdW single point, with a search for lower electronic states (42 atoms): 48 s on 16 vCPUs (AMD EPYC).", "RPBE single point, with a search for lower electronic states (42 atoms): 41 s on 16 vCPUs (AMD EPYC).", "rev-vdW-DF2 forces for phonopy's finite displacements, in the DFT code (252 atoms): 1,757 s on 16 vCPUs (AMD EPYC)."]}